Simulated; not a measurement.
{"series": "Local modes of As_Si–O_i(+1) across hosts", "what_changes": "the host", "about": "These values are gathered from the members' own records, and the series may have further members that aren't given here. A pair of members is compared in the methods that have both. The methods disagree on it if two put it in opposite orders, each by more than any stated margin, and it's otherwise too close to tell if one is within that margin. Signs are counted likewise. A percentage is null where the mean size is within the margin. Agreement between methods doesn't show that they're right.", "quantities": [{"quantity": "the harmonic wavenumber of the highest local vibrational mode of the defect's light atoms and their neighbours, in cm⁻¹", "methods_and_checks": ["Plane-wave PAW DFT in VASP, by finite displacements, in cells of 64 to 224 sites. Each method relaxes the defect itself, on one fixed lattice. A mode counts as local only outside the host's phonon bands, so a defect with none may still vibrate faster than one whose mode lies in a gap between them. Another method's value is for the mode that is highest in r²SCAN, though it may not be that method's own highest. It's r²SCAN's value times their ratio, which may be from a smaller cell or fewer k-points. A small v is a vacancy. For modes of heavier atoms, r²SCAN passed a check against 45 measured lines in semiconductors, with none in an oxide. It found no mode for one. Its harmonic values of the rest were 2.0% off on average and 9% at worst, and its changes between defects in one host were 8% off, with the right sign in 269 of the 270 that were over 3%. HSE06 was about 2% off, and PBEsol and RPBE 3 to 4% too low."], "members": [{"member": "4H-SiC", "note": "In r²SCAN it lies 37% above the host's phonon bands. The light atom with the largest share is O (60%), which is nearest to C at 1.38 Å and Si at 1.60 Å.", "r²SCAN": 1310.0, "HSE06": 1354.0, "PBEsol": 1290.0, "RPBE": 1277.0}, {"member": "silicon", "note": "In r²SCAN it lies 120% above the host's phonon bands. The light atom with the largest share is O (80%), which is nearest to Si at 1.60 Å and Si at 1.62 Å.", "r²SCAN": 1143.0, "HSE06": 1154.0, "PBEsol": 1078.0, "RPBE": 1082.0}, {"member": "α-quartz SiO₂", "note": "In r²SCAN it lies in the gap between the host's phonon bands, from 861 to 1062 cm⁻¹. The light atom with the largest share is O (30%), which is nearest to O at 1.47 Å and As at 1.73 Å.", "r²SCAN": 968.0, "PBEsol": 945.0, "RPBE": 915.0}], "agreement": {"margin": 10.0, "all methods": {"on_each_member's_sign": {"agree": 3, "disagree": 0}, "on_each_pair's_order": {"agree": 3, "disagree": 0}}, "PBEsol against r²SCAN": {"on_each_member's_sign": {"agree": 3, "disagree": 0}, "on_each_pair's_order": {"agree": 3, "disagree": 0}, "mean_difference": -36.0, "mean_absolute_difference_as_percent_of_the_mean_size": 3.2, "mean_absolute_difference_in_changes_between_members_as_percent_of_their_mean_size": 13.2}, "RPBE against r²SCAN": {"on_each_member's_sign": {"agree": 3, "disagree": 0}, "on_each_pair's_order": {"agree": 3, "disagree": 0}, "mean_difference": -49.0, "mean_absolute_difference_as_percent_of_the_mean_size": 4.3, "mean_absolute_difference_in_changes_between_members_as_percent_of_their_mean_size": 8.2}, "HSE06 against r²SCAN": {"on_each_member's_sign": {"agree": 2, "disagree": 0}, "on_each_pair's_order": {"agree": 1, "disagree": 0}, "mean_difference": 27.5, "mean_absolute_difference_as_percent_of_the_mean_size": 2.2, "mean_absolute_difference_in_changes_between_members_as_percent_of_their_mean_size": 19.8}}}]}